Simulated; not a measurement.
{"property": "nucleation of a metal on a surface: a small cluster, flat against heaped", "metal": "Sn", "atoms": 3, "substrate": "bare WC(0001), ending in W", "series": ["Sn clusters on bare WC(0001), ending in W, by the number of atoms", "Clusters of 3 atoms on bare WC(0001), ending in W, by the metal", "Clusters of 3 Sn atoms, by the substrate"], "slab": "The slab was cut from the bulk crystal, with 7 atomic layers, and W outermost on both sides. The lowest 3 are held at the bulk's places. Its cell has 84 atoms.", "method": "Plane-wave PAW DFT, with a dipole correction, a 3×3 k-mesh and 0.15 eV of Gaussian smearing, from which the energies are extrapolated to none. r²SCAN+rVV10 (cutoff 450 eV) chose the structures. RPBE (420 eV) and PBEsol (420 eV) relaxed those again wherever they give a value, with no wider search. All are on r²SCAN+rVV10's lattice. In the DFT code each final energy had a search for lower electronic states with collinear spins, which doesn't try every magnetic order. There is no spin–orbit, zero-point or thermal term, and no vibrations were calculated. The free atom is in each method's lowest state, which needn't be the real atom's.", "search": "The learned potentials PET-MAD-S v1.6.0 and PET-OMat-S v1.0.0 (with D3) and a third one relaxed 370 random, grown and altered starts, and any that split or came within 4.3 Å of its periodic image was dropped. r²SCAN+rVV10 at 450 eV on a 2×2 k-mesh shifted off Γ began to relax 14 of their low structures, and went on with 5, of which 2 had the full settings. A potential also chose some of the relaxations' steps, but every structure here ends on DFT's own forces (at most 0.06 eV/Å, or 0.08 in the other relaxed methods).", "definitions": "A cluster is heaped if an atom sits on top of others, or stands over 1.2 Å above one and clearly further from the slab, so an upright one counts. Any other is called flat, and can be tilted, puckered or even three-dimensional. Either may be a saddle. One under which a bond of the slab has parted counts apart, as reacted. Reactions, alloying and defects weren't searched for. But for their difference, the energies are of the lower of flat and heaped, and a positive binding is a gain.", "known_errors": "This method missed our own marks against measurements. In r²SCAN+rVV10, dimers' binding on metals had a median error of 47% (0.09 eV; always guessing the measured median gives 34%), too strong in 6 of 14, with the right sign in 10 of 11 changes over 0.1 eV. Lone atoms' binding, nearly all on metals, had a median error of 26% (0.53 eV; always guessing the measured median gives 15%), too strong in 21 of 26, with the right sign in 48 of 62 changes over 0.1 eV. Whether the flat cluster of six is the lower gave the observed wetting in 50 of 59 pairs, and wrongly said 'wets' in 9 and 'does not wet' in 0, while guessing that metals alone are wetted gets 50. No nitride, silica or passivated face was among these. A search of twice the effort from another seed, on 25 random pairs of this sort, ended over 0.1 eV lower for 8 of 129 structures and as much higher for 1 (by at most 1.2 eV, or 11% of that one's binding against free atoms). It found 6 forms that the first hadn't, and missed 3. With a denser mesh (and a metal one layer thicker) or a wider sheet, the binding per atom of 12 clusters of four against free atoms moved by at most 0.09 eV (2%). Heaped less flat moved by at most 0.11 eV (10% of its mean size), but for one case whose new search missed the lowest heap, by 2.0 eV.", "doubts": ["Some of these results are doubtful; see the notes after them."], "energies_eV": {"heaped less flat, for the whole cluster (positive if flat is lower)": {"r²SCAN+rVV10": 2.39, "RPBE": 1.99, "PBEsol": 2.39}, "binding per atom, against lone adatoms": {"r²SCAN+rVV10": 0.44, "RPBE": 0.4, "PBEsol": 0.48}, "binding of the last atom, against a lone adatom": {"r²SCAN+rVV10": 0.7, "RPBE": 0.61, "PBEsol": 0.84}, "binding per atom, against free atoms": {"r²SCAN+rVV10": 4.64, "RPBE": 3.81, "PBEsol": 4.77}}, "agreement_on_the_sign": {"heaped less flat, for the whole cluster (positive if flat is lower)": "all 3 methods agree", "binding per atom, against lone adatoms": "all 3 methods agree"}, "structures_in_r²SCAN+rVV10": {"surface_cell_ang": [[10.07, 0.0], [-5.04, 8.72]], "flat": {"shape": "planar", "raised_atoms": 0, "distances_between_neighbours_ang": [3.07, 3.07, 3.07], "each_atom's_nearest_in_the_slab_ang": ["W 2.85, W 2.93, W 2.93", "W 2.86, W 2.92, W 2.93", "W 2.86, W 2.92, W 2.93"], "heights_over_the_clean_slab's_highest_atom_but_H_ang": [2.36, 2.36, 2.36], "largest_move_of_a_slab_atom_but_H_ang": 0.05, "bader_charge_e": -0.25, "atoms'_Hirshfeld_moments_muB": [0.0, 0.0, 0.0], "moment_of_the_cell_muB": 0.0, "work_function_eV": 4.96, "binding_within_the_cluster_lifted_off_and_frozen_eV": 5.29, "binding_of_that_frozen_cluster_to_the_slab_eV": 8.63, "distance_to_its_periodic_image_ang": 7.6, "atoms_from_its_middle_ang": ["Sn 0.89 1.53 0.00", "Sn -1.77 0.00 0.00", "Sn 0.89 -1.54 0.00"], "nearest_slab_atoms_ang": ["W 1.70 2.95 -2.34", "W 1.70 -2.95 -2.34", "W -3.41 0.00 -2.34", "W -0.86 1.48 -2.35", "W 1.71 0.00 -2.35", "W -0.86 -1.49 -2.35"]}, "heaped": {"shape": "planar", "raised_atoms": 1, "distances_between_neighbours_ang": [2.78, 2.78, 2.98], "each_atom's_nearest_in_the_slab_ang": ["W 4.87", "W 2.64", "W 2.65"], "heights_over_the_clean_slab's_highest_atom_but_H_ang": [4.73, 2.36, 2.42], "largest_move_of_a_slab_atom_but_H_ang": 0.11, "bader_charge_e": -0.2, "atoms'_Hirshfeld_moments_muB": [0.0, 0.0, 0.0], "moment_of_the_cell_muB": 0.0, "work_function_eV": 4.38, "binding_within_the_cluster_lifted_off_and_frozen_eV": 5.59, "binding_of_that_frozen_cluster_to_the_slab_eV": 5.95, "distance_to_its_periodic_image_ang": 7.1, "atoms_from_its_middle_ang": ["Sn 0.08 0.01 1.56", "Sn 0.69 -1.30 -0.81", "Sn -0.77 1.30 -0.75"], "nearest_slab_atoms_ang": ["W 1.27 -2.32 -3.18", "W -1.34 2.18 -3.18", "W 1.24 0.71 -3.12", "W -1.34 -0.78 -3.12"]}}, "lone_adatom": {"binding_against_the_free_atom_eV": {"r²SCAN+rVV10": 4.2, "RPBE": 3.42, "PBEsol": 4.29}, "in_r²SCAN+rVV10": {"each_atom's_nearest_in_the_slab_ang": ["W 2.79, W 2.79, W 3.14"], "heights_over_the_clean_slab's_highest_atom_but_H_ang": [2.32], "largest_move_of_a_slab_atom_but_H_ang": 0.07, "bader_charge_e": -0.01, "atoms'_Hirshfeld_moments_muB": [0.3], "moment_of_the_cell_muB": 0.8, "work_function_eV": 5.05}}, "free_atom's_unpaired_electrons": {"r²SCAN+rVV10": 2.0, "RPBE": 2.0, "PBEsol": 2.0}, "clean_slab_in_r²SCAN+rVV10": {"work_function_eV": 5.18}, "other_runs": "Those of the lone adatom, the clean slab and the other references are in this pair's record of two atoms, and each smaller cluster's in its own.", "notes_on_the_results": {"doubts": ["The program questioned the state or energy of the free atom in PBEsol (fractionally_occupied_shell)."]}, "run_times": ["relaxations with a learned potential, and not DFT, 3 runs (87 atoms): 1 to 18 s each on one shared H100.", "search for a cluster's structures on the learned potential PET-MAD-S v1.6.0 (87 atoms): 461 s on 8 vCPUs (AMD EPYC).", "search for a cluster's structures on the learned potential PET-OMat-S v1.0.0 (87 atoms): 230 s on 8 vCPUs (Intel Xeon).", "r²SCAN+rVV10 points of a first look at a cluster, in the DFT code, 4 runs (87 atoms): 10 to 15 s each on one H100.", "r²SCAN+rVV10 points of a first look at a cluster (first steps chosen on PET-MAD-S v1.6.0, corrected to them), in the DFT code, 4 runs (87 atoms): 17 to 25 s each on one H100.", "r²SCAN+rVV10 points of a first look at a cluster (first steps chosen on PET-OMat-S v1.0.0, corrected to them), in the DFT code, 6 runs (87 atoms): 15 to 25 s each on one H100.", "r²SCAN+rVV10 points that relax a cluster (first steps chosen on PET-MAD-S v1.6.0, corrected to them), in the DFT code, 2 runs (87 atoms): 32 to 55 s each on one H100.", "r²SCAN+rVV10 points that relax a cluster, with the search for lower states (first steps chosen on PET-MAD-S v1.6.0, corrected to them), in the DFT code (87 atoms): 35 s on one H100.", "r²SCAN+rVV10 points that relax a cluster, with the search for lower states, in the DFT code (87 atoms): 31 s on one H100.", "RPBE points that relax a cluster, with the search for lower states (first steps chosen on PET-MAD-S v1.6.0, corrected to them), in the DFT code (87 atoms): 28 s on one H100.", "PBEsol points that relax a cluster, with the search for lower states (first steps chosen on PET-MAD-S v1.6.0, corrected to them), in the DFT code (87 atoms): 24 s on one H100.", "r²SCAN+rVV10 single points of a cluster lifted off its slab, with the search for lower states, in the DFT code, 2 runs (3 atoms): 10 to 12 s each on one H100.", "RPBE points that relax a cluster, with the search for lower states, in the DFT code (87 atoms): 20 s on one H100.", "PBEsol points that relax a cluster, with the search for lower states, in the DFT code (87 atoms): 20 s on one H100."]}